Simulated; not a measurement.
{"formula": "Na2TcH9", "space_group": "P-62m", "property": "orbital make-up of the electronic states", "method": {"name": "r²SCAN, with Löwdin's projections of the states", "program": "our DFT code", "known_error": "In our tests on 61 crystals, our DFT code and VASP agreed within 0.05 eV on a centre and 1 point on a share nine times in ten, but another choice of orbitals often changes a share by 10 to 60% of itself, and typically moves a centre by 0.1 eV, or by 0.3 for an early metal's d and 0.7 for a metal's p."}, "notes": ["Our DFT code projects the states on free atoms' orbitals, made orthogonal by Löwdin's method, and our own script averages over energy, so counts and shares are approximate.", "A shell's centre is the mean energy of the middle 80% of its filled states, over all its element's atoms, and its marks are the means around their 10% and 90% points. Its count includes its share of the bonds, so a formally empty shell has one too.", "Energies are from the valence-band top, and states are counted down to −12 eV. A shell may have gaps between its marks, so its centre is a mean and needn't be a level. Weight in a distant band can pull a mark far out, and the centre too.", "The shares of the highest filled and the lowest empty state are means over any states that are degenerate with them. Those within 0.3 eV can differ, since a flatter band nearby can outweigh that state.", "The rest of the states lies in shells that aren't named, such as most elements' outer s, or in no orbital, as between the atoms. Most metals' empty p shells aren't projected on, so their neighbours' counts and shares take in part of that weight.", "The remaining notes are on the crystal's structure and ground state.", "The gap in r²SCAN is typically 20 to 30% too narrow, by our tests."], "structure": {"cell": {"a": 8.637, "c": 5.068}, "sites": [["Na", "3f", 0.3992, 0, 0], ["Na", "3g", 0.7341, 0, 0.5], ["Tc", "1a", 0, 0, 0], ["Tc", "2d", "1/3", "2/3", 0.5], ["H", "3f", 0.8092, 0, 0], ["H", "6i", 0.1386, 0, 0.2319], ["H", "6k", 0.1394, 0.4805, 0.5], ["H", "12l", 0.2007, 0.673, 0.2626]], "relaxed_in": "r²SCAN", "starting_structure": "a guess, made by putting other elements into another crystal's structure, and relaxing or resizing it with learned potentials"}, "values": {"filled_shells": {"Tc 4d": {"electrons_per_atom": 6.2, "centre_eV": -1.72, "lower_mark_eV": -2.6, "upper_mark_eV": -0.6}, "H 1s": {"electrons_per_atom": 1.2, "centre_eV": -1.74, "lower_mark_eV": -4.3, "upper_mark_eV": -0.4}}, "shares_within_0.3_eV_of_the_valence_band_top_percent": {"H 1s": 84, "Tc 4d": 12, "the rest": 4}, "shares_within_0.3_eV_of_the_conduction_band_bottom_percent": {"H 1s": 45, "Tc 4d": 37, "the rest": 18}, "shares_of_the_highest_filled_state_percent": {"H 1s": 89, "Tc 4d": 8, "the rest": 4}, "shares_of_the_lowest_empty_state_percent": {"H 1s": 37, "Tc 4d": 37, "the rest": 26}}, "ground_state": {"method": "r²SCAN", "program": "our DFT code", "energy_above_hull_meV_per_atom": 0, "magnetic_order": "none"}, "run_times": {"this_property": ["Our DFT code, r²SCAN single point with density of states (36 atoms, 80 k-points, 704-point k-mesh for the density of states): 54 s on 16 vCPUs (Intel Xeon)."]}}